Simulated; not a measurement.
{"material": "amorphous Si₄₇La₃₆Y₁₇ oxide", "family": "silicate, aluminate and oxynitride glasses", "design": {"Al": 0, "Mg": 0, "Sr": 0, "La": 36, "Y": 17, "Sc": 0, "Ta": 0, "Ti": 0, "nitrogen": 0}, "nominal_atomic_percent": {"Si": 17.18, "La": 13.16, "Y": 6.22, "O": 63.44}, "method": "One small cell of this glass, which a learned potential quenched from the melt. r²SCAN in the DFT code relaxed the atoms without spin, in a cell whose volume the potential had set, and HSE06 was run on the result. A gap lies between a cell's highest filled and lowest empty levels at Γ, so tail and defect states count. The formation energy is from the elements' crystals and O₂ and N₂ molecules, with no correction. The quench is many orders of magnitude faster than any real melt's, and the glass has no hydrogen or pores, so a deposited film may be denser or lighter. This composition may crystallise or unmix when it is really melted.", "check_against_measurements": "None of these values has been checked against measurements.", "atoms_in_the_cell": {"La": 11, "O": 52, "Si": 14, "Y": 5}, "shows_crystalline_order": false, "formation_energy_ev_per_atom": -3.391, "r2scan_gap_ev": 4.245, "hse06_gap_ev": 5.605, "relaxation": {"converged": true, "steps": 7, "energy_change_ev": -0.146, "largest_force_left_ev_per_angstrom": 0.037}, "structure_from_the_learned_potential": {"cubic_cell_side_angstrom": 10.579, "positions_angstrom": {"La": [[0.957, 9.107, 2.382], [0.028, 4.419, 5.629], [5.392, 1.796, 8.968], [2.319, 0.528, 6.522], [9.613, 9.571, 8.943], [5.759, 1.273, 5.184], [4.776, 4.536, 5.651], [5.816, 5.076, 1.465], [8.016, 6.119, 8.251], [4.711, 8.522, 0.454], [9.846, 5.335, 1.371]], "O": [[6.335, 6.579, 6.008], [1.403, 4.846, 10.56], [5.802, 6.259, 9.591], [1.045, 2.539, 7.692], [5.453, 10.199, 2.369], [4.728, 5.27, 3.329], [10.216, 0.386, 7.038], [0.938, 7.318, 4.2], [7.381, 1.834, 10.542], [3.793, 6.873, 5.387], [6.965, 2.893, 2.393], [6.274, 4.186, 7.973], [3.478, 8.494, 2.827], [7.529, 8.612, 8.214], [3.969, 10.378, 4.675], [3.538, 6.353, 0.899], [1.709, 4.444, 3.763], [9.454, 8.548, 5.47], [7.923, 5.215, 3.106], [9.077, 7.791, 2.553], [6.758, 3.492, 4.931], [6.554, 7.51, 1.605], [1.59, 2.229, 2.302], [8.982, 5.845, 6.048], [5.396, 9.93, 9.289], [0.982, 9.845, 4.782], [3.842, 5.107, 7.917], [1.114, 6.965, 1.381], [8.208, 9.506, 0.68], [1.186, 2.1, 4.897], [2.993, 1.604, 9.756], [10.032, 0.576, 2.56], [2.706, 9.766, 0.546], [4.631, 3.901, 10.055], [6.583, 0.359, 7.26], [4.172, 2.046, 6.994], [9.795, 2.702, 0.964], [2.042, 7.147, 9.346], [1.544, 10.2, 8.71], [10.131, 7.371, 8.546], [9.274, 3.128, 3.86], [5.701, 8.478, 4.407], [1.098, 5.39, 7.59], [3.676, 2.691, 4.181], [5.073, 8.716, 6.998], [8.579, 4.278, 10.008], [0.688, 0.656, 0.346], [9.451, 1.815, 9.085], [9.272, 2.677, 6.511], [1.281, 8.025, 6.784], [8.674, 6.894, 0.159], [7.671, 0.594, 4.135]], "Si": [[10.134, 1.914, 7.611], [0.477, 8.377, 5.365], [2.101, 0.278, 10.079], [6.203, 9.497, 7.924], [4.613, 9.423, 3.539], [5.144, 7.655, 5.752], [8.703, 2.704, 10.247], [0.26, 1.606, 1.608], [8.089, 7.966, 1.244], [2.134, 2.84, 3.77], [2.068, 6.324, 0.201], [7.745, 3.635, 3.634], [1.03, 6.944, 8.028], [5.151, 4.956, 8.879]], "Y": [[7.429, 0.657, 1.981], [8.074, 7.101, 4.551], [9.684, 0.955, 4.817], [2.372, 3.758, 8.904], [2.875, 6.376, 3.358]]}}, "structure_relaxed_by_dft": {"cubic_cell_side_angstrom": 10.579, "positions_angstrom": {"La": [[1.002, 9.144, 2.401], [0.065, 4.446, 5.647], [5.415, 1.797, 8.946], [2.33, 0.514, 6.524], [9.551, 9.582, 8.88], [5.759, 1.274, 5.161], [4.799, 4.53, 5.658], [5.829, 5.043, 1.472], [7.962, 6.095, 8.213], [4.716, 8.465, 0.403], [9.823, 5.356, 1.359]], "O": [[6.325, 6.601, 6.046], [1.417, 4.872, 10.578], [5.729, 6.287, 9.561], [1.075, 2.529, 7.671], [5.47, 10.227, 2.404], [4.742, 5.291, 3.326], [10.205, 0.414, 7.013], [0.917, 7.302, 4.204], [7.418, 1.805, 10.524], [3.792, 6.858, 5.39], [7.021, 2.907, 2.378], [6.25, 4.219, 7.974], [3.483, 8.502, 2.819], [7.487, 8.568, 8.188], [3.952, 10.371, 4.68], [3.518, 6.359, 0.928], [1.786, 4.446, 3.825], [9.438, 8.538, 5.485], [7.935, 5.229, 3.099], [9.062, 7.789, 2.537], [6.77, 3.504, 4.913], [6.525, 7.534, 1.63], [1.592, 2.275, 2.315], [8.96, 5.842, 6.023], [5.4, 9.92, 9.285], [0.976, 9.818, 4.788], [3.804, 5.06, 7.902], [1.089, 7.013, 1.35], [8.214, 9.474, 0.647], [1.223, 2.091, 4.906], [3.001, 1.564, 9.727], [10.049, 0.601, 2.576], [2.723, 9.74, 0.521], [4.611, 3.905, 10.042], [6.597, 0.345, 7.255], [4.192, 2.003, 6.976], [9.811, 2.704, 0.967], [2.085, 7.148, 9.344], [1.493, 10.187, 8.732], [10.135, 7.385, 8.624], [9.301, 3.153, 3.87], [5.695, 8.478, 4.41], [1.062, 5.389, 7.645], [3.724, 2.667, 4.157], [5.045, 8.734, 6.985], [8.587, 4.262, 10.001], [0.731, 0.655, 0.394], [9.496, 1.818, 9.084], [9.283, 2.721, 6.53], [1.247, 7.992, 6.788], [8.554, 6.821, 0.174], [7.692, 0.6, 4.115]], "Si": [[10.154, 1.934, 7.602], [0.455, 8.355, 5.372], [2.105, 0.255, 10.074], [6.185, 9.494, 7.912], [4.608, 9.431, 3.54], [5.132, 7.663, 5.755], [8.731, 2.69, 10.246], [0.281, 1.629, 1.622], [8.062, 7.953, 1.243], [2.175, 2.839, 3.792], [2.064, 6.35, 0.207], [7.773, 3.65, 3.634], [1.019, 6.948, 8.064], [5.105, 4.963, 8.872]], "Y": [[7.451, 0.654, 1.98], [8.043, 7.121, 4.548], [9.674, 1.001, 4.817], [2.365, 3.739, 8.938], [2.888, 6.377, 3.345]]}}, "run_times": ["a learned potential's quench at 7 K/ps in LAMMPS, 4 melts to a run, 4 runs (402 atoms): 3,534 to 3,935 s each on 4 vCPUs (AMD EPYC).", "a learned potential's quench of 6 small cells in LAMMPS (82 atoms): 274 s on 4 vCPUs (AMD EPYC).", "r²SCAN relaxation, 6 runs (82 atoms): 65 to 102 s each on 16 vCPUs (Intel Xeon).", "r²SCAN single point, 6 runs (82 atoms): 9 to 16 s each on 16 vCPUs (Intel Xeon).", "HSE06 single point, 6 runs (82 atoms): 19 to 41 s each on 16 vCPUs (Intel Xeon)."]}